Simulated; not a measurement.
{"reaction": "Ru(cymene)(chd) + OH → Ru(cyclo[C(CH(CH2)(CH3))CHCHC(CH3)CHCH])(chd) + H2O", "what": "Abstraction in the gas: OH takes H from C.", "abbreviations": {"cymene": "p-cymene, C10H14", "chd": "1,3-cyclohexadiene, C6H8"}, "about": "One reaction of two uncharged molecules in the gas. The first is a precursor for atomic layer or chemical vapour deposition, a fragment of one or the product of its earlier exchanges, and the other a co-reactant, etchant, by-product or radical that it may meet. Such reactions run where doses overlap, and are only analogues of those on a surface. The reaction was listed by rule, so the same pair may react faster in another way, and its molecules may never have been made. Each is taken as a monomer, though some, such as BH3 and many of Al's, dimerise. Formulas show which atoms are joined, and no multiple bonds.", "method": {"program": "PySCF 2.15.1, in Gaussian basis sets with density fitting. Elements beyond Kr have scalar-relativistic core potentials, and lighter ones no relativity.", "search": "The learned potential OrbMol-v2 searched each molecule's shapes, conformers and spins. It sought the path from random guesses with the bonds half made, and by drawing the free molecules together, and followed each saddle down on both sides. Isomers of one complex are taken to interconvert freely.", "structures": "The lowest few forms of each molecule and the lowest path's saddles were relaxed in ωB97X-D3(BJ), in def2-TZVP with def2-SVP on C and H. So were that path's intermediates, and the reactants' complex and the deepest one where the potential binds them by over 34 kJ/mol, in one whole spin. That functional also gave the harmonic vibrations (by finite differences), the dipoles, the Mayer bond orders and the Hirshfeld charges, whose free atoms are spherical, spin-restricted Hartree–Fock ones.", "energies": "Single points on those structures in def2-TZVPD, with no counterpoise correction. ωB97M-V is the main method, and each molecule has the spin that is lowest in it. Open shells are unrestricted, and so is a singlet saddle, pair's complex or molecule with a partly filled d shell, where ωB97X-D3(BJ) finds that lower. Those states were tested for stability only in that functional, from which the others start. The d⁰ molecules of Cr, Ru and Os were tested too, unless a doubt says otherwise, but are taken as open shells only where all four functionals prefer that by 8 kJ/mol or more, since exact exchange favours it. Other singlet molecules are restricted and untested. r²SCAN has no exact exchange, and usually puts barriers too low. Spin–orbit coupling is left out, but for the levels of free O, OH and halogen atoms, which are from separate first-order PBE0 runs in our DFT code.", "thermal_terms": "Ideal gases at 1 bar, of rigid rotors with unscaled harmonic vibrations, each in one conformer. The entropy of modes under about 100 cm⁻¹ is damped by Grimme's formula. All the methods share these terms.", "rates": "Transition-state theory from the free reactants over each saddle, with Eckart's tunnelling. That is in series with their meeting, as hard spheres 5 Å across, and with the products' parting, by detailed balance with such a meeting (or for a single product, with its falling apart at kT/h). They're forward rates, in the limit of high pressure, with any complex in a steady state. An error of 10 kJ/mol changes one eightfold at 300 °C. The shared entropies' error can be tenfold too, and isn't in the spread."}, "known_errors": ["Against measurements on small molecules, ωB97M-V missed three of our five marks. Its reaction enthalpies are off by 7 kJ/mol on average (8%) in 27 cases with no transition metal, which passed, and by 20 (24%) in 14 with one, which missed. Its 16 rates of abstraction are off threefold on average, which passed. Its 12 other rates are off twentyfold, and their changes between like cases by 106%, which missed. The worst are its only two of transition metals: Ti(NMe2)4 with NH3 is ten million times too slow, for no known reason, and Fe(CO)4 with H2, which changes spin, 20,000 times too fast. Its 20 activation energies are off by 7 kJ/mol (42%), which missed. In that order CCSD(T), which lacks that Ti case, is off by 6%, 16%, elevenfold, eightfold and 21%. Four more cases have no calculated rate. Nearly all the rates are of silanes and germanes, and none is of Mo, W, Ru, Rh or Ir, nor of an exchange between centres, a silylation, an addition to an oxo or a transfer of O.", "In 47 random cases with a rate, most of them small, a separate search from other random starts gave one over ten times higher in 1 (2%), by 300,000 times, and over ten times lower in 2.", "DFT refines only the potential's lowest saddle for a stage, unless that fails. "], "molecules": {"Ru(cymene)(chd)": {"spin": "singlet", "reacting_bonds": ["C–H 1.10 Å, order 0.97"], "charges_e": ["Ru +0.32", "C -0.12"], "dipole_D": 2.34, "symmetry_number": 1}, "OH": {"spin": "doublet", "dipole_D": 1.75, "symmetry_number": 1}, "Ru(cyclo[C(CH(CH2)(CH3))CHCHC(CH3)CHCH])(chd)": {"spin": "doublet", "charges_e": ["Ru +0.32"], "dipole_D": 2.44, "symmetry_number": 1}, "H2O": {"spin": "singlet", "reacting_bonds": ["O–H 0.96 Å, order 1.00"], "dipole_D": 2.05, "symmetry_number": 2}}, "reaction_enthalpy_at_298_K_kJ_mol": {"ωB97M-V": -66.3, "PW6B95-D3(BJ)": -66.5, "PBE0-D3(BJ)": -69.9, "r²SCAN-D4": -76.5, "range": "10.2 kJ/mol, 15% of their mean size", "signs": "agree"}, "of_which_zero_point_kJ_mol": -6.0, "reaction_entropy_at_298_K_J_mol_K": 14.5, "ωB97M-V_reaction_free_energy_at_1_bar_kJ_mol": {"100 °C": -71.8, "200 °C": -73.5, "300 °C": -75.2, "400 °C": -77.1}, "paths": [{"whole_spin": "doublet", "tries": 224, "path": "The lowest found. A lower one may exist.", "stages": [{"saddle_between": "the reactants' complex and the products' complex, by descents in DFT", "imaginary_mode_cm-1": "869i", "enthalpy_over_the_free_reactants_at_298_K_kJ_mol": {"ωB97M-V": -4.0, "PW6B95-D3(BJ)": -13.6, "PBE0-D3(BJ)": -18.5, "r²SCAN-D4": -31.0, "range": "27.0 kJ/mol, 161% of their mean size", "signs": "agree"}, "of_which_zero_point_kJ_mol": -5.8, "entropy_at_298_K_J_mol_K": -139.8, "parting": ["C–H 1.21 Å, order 0.70"], "forming": ["O–H 1.34 Å, order 0.36"], "charge_on_the_first_reactants_atoms_e": 0.11, "spin_on_them": 0.37, "structure_Å": "Ru 0.00 0.00 0.00; C -3.25 0.79 -0.63; H -3.86 1.58 -1.10; H -3.57 0.69 0.42; H -3.47 -0.16 -1.15; C -1.78 1.12 -0.71; C -1.13 1.84 0.33; H -1.70 2.11 1.23; C 0.26 2.17 0.26; H 0.72 2.68 1.10; C 1.05 1.75 -0.83; C 2.53 2.04 -0.95; H 2.98 1.16 -1.44; C 3.22 2.23 0.40; H 4.31 2.28 0.27; H 2.99 1.39 1.08; H 2.90 3.17 0.89; C 2.75 3.24 -1.86; H 2.29 3.14 -2.86; H 3.81 3.54 -1.95; H 2.22 4.21 -1.37; C 0.39 1.01 -1.88; H 0.98 0.63 -2.71; C -1.00 0.74 -1.84; H -1.46 0.16 -2.65; C 0.04 -2.11 0.02; H -0.51 -2.70 -0.72; C -0.59 -1.63 1.21; H -1.64 -1.83 1.43; C 0.25 -0.76 1.98; H -0.25 -0.22 2.80; C 1.69 -1.14 2.27; H 1.73 -1.91 3.07; H 2.23 -0.26 2.67; C 2.37 -1.66 0.99; H 3.24 -1.03 0.73; H 2.76 -2.68 1.13; C 1.38 -1.63 -0.16; H 1.82 -1.82 -1.15; O 1.43 5.11 -0.77; H 0.60 4.61 -0.84"}], "lowest_complexes_found": [{"what": "the reactants' complex", "enthalpy_over_the_free_reactants_at_298_K_kJ_mol": {"signs": "agree"}, "entropy_at_298_K_J_mol_K": -105.2, "parting": ["C–H 1.10 Å, order 0.95"], "forming": ["O–H 2.68 Å, order 0.00"], "other_bonds_between_the_two": ["Ru–O 1.95 Å, order 0.82"], "charge_on_the_first_reactants_atoms_e": 0.31, "spin_on_them": 0.96}]}], "rates": {"°C": [100, 200, 300, 400], "log10_rate_constant_cm3_per_molecule_and_s": {"ωB97M-V": [-13.2, -13.2, -13.1, -13.1], "PW6B95-D3(BJ)": [-11.9, -12.1, -12.3, -12.3], "PBE0-D3(BJ)": [-11.2, -11.6, -11.8, -12.0], "r²SCAN-D4": [-9.7, -10.3, -10.7, -11.0], "range": [3.5, 2.9, 2.4, 2.1]}, "ωB97M-V_log10_chance_per_collision": [-4.0, -4.0, -4.0, -4.0], "ωB97M-V_limited_at_300_°C_by": "a saddle", "ωB97M-V_tunnelling_factor_at_the_highest_saddle": [1.0, 1.0, 1.0, 1.0]}, "run_times": ["search over shapes, conformers and spins, with the learned potential OrbMol-v2, 2 runs (38 to 39 atoms): 225 to 340 s each on 16 vCPUs (AMD EPYC, Intel Xeon).", "ωB97X-D3(BJ) relaxations and vibrations, and single points in four functionals, in PySCF, 2 runs (38 to 39 atoms): 14,735 to 19,474 s each on 16 vCPUs (AMD EPYC).", "search over shapes, conformers and spins, with the learned potential OrbMol-v2, 2 runs (2 to 3 atoms): 9 to 13 s each on 4 vCPUs (Intel Xeon).", "ωB97X-D3(BJ) relaxations and vibrations, and single points in four functionals, in PySCF, 2 runs (2 to 3 atoms): 7 to 18 s each on 4 vCPUs (AMD EPYC).", "search for a reaction's path, with the learned potential OrbMol-v2, 2 runs (41 atoms): 1,984 to 3,273 s each on 16 vCPUs (AMD EPYC).", "ωB97X-D3(BJ) saddle search and vibrations, and single points in four functionals, in PySCF (41 atoms): 32,817 s on 16 vCPUs (AMD EPYC).", "ωB97X-D3(BJ) relaxation of a complex, its vibrations, and single points in four functionals, in PySCF (41 atoms): 21,850 s on 16 vCPUs (Intel Xeon)."]}